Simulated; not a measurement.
{"material": "I-42d ZnGeAs₂(100) on I-42d SiO₂(001)", "family": "junctions of semiconductors and insulators", "design": {"substrate": "SiO2 I-42d", "film": "ZnGeAs2", "fit": 1}, "method": "One abrupt interface between two stoichiometric slabs in vacuum, at 0 K, with the film strained to the substrate. Indices are on the axes of each space group's standard setting. Each crystal was relaxed beforehand in r²SCAN+rVV10 in VASP. The learned potential PET-MAD ranked its faces and endings, and with D3 chose the arrangement, and but for magnetic metals and some other magnets set the film's thinning and inner displacements and each slab's far face, which DFT holds as they are. r²SCAN+rVV10 in our DFT code (PAW, 480 eV, dipole correction) relaxed up to 6 Å on each side of the interface, and the same atoms of each slab alone, for up to three pairs of endings. The values are those of the pair with the highest work of separation less the cost of its two cuts, which is the potential's less what the bare slabs gain in DFT. Band edges are those of the unstrained bulk crystals in HSE06, plus any spin–orbit shift from r²SCAN in VASP, lined up by the atoms' potentials in each slab's middle, and followed to the interface along any field there.", "check_against_measurements": {"summary": "The valence offsets were compared with published measurements on 103 pairs, whatever face was measured, and the conduction offsets on 40, many of them derived from measured gaps. They were 0.91 and 0.93 eV off (root mean square). Half of the valence offsets were within 0.38 eV, but 19 missed by over 1 eV, and the worst by 3.9 eV. Sorted afterwards, those with a face that is said to be made neutral by a partly filled plane, or with a warning of a field, did no better than predicting no change, and those with a gap of over 6 eV were about 1.2 eV off. The work and the dipole are unchecked. About a fifth of the library was added after this comparison: most of its magnets, ordered alloys and semimetals, every crystal of over 24 atoms, and those with Pr, Nd or a noble gas.", "properties": {"valence offset": {"bar": "missed, with a mean error in a change of 0.92 eV, against a bar of 0.35 and 1.76 for predicting no change", "least_change_taken_as_resolved": "0.95 eV"}, "conduction offset": {"bar": "missed, with a mean error in a change of 0.70 eV, against a bar of 0.35 and 1.42 for predicting no change", "least_change_taken_as_resolved": "0.95 eV"}}}, "warnings": ["Nothing tests how far the two crystals would react in time, or whether this interface could be grown. Other faces, endings or oxygen contents can give very different values."], "caution": "Some of these results are doubtful; see the notes after them.", "substrate": {"formula": "SiO2", "space_group": "I-42d", "lattice_lengths_A": [4.886, 4.886, 7.298], "face": "(001)", "cells_in_the_ending": 1, "outer_planes_before_relaxing": "O, Si at 0.9 Å, O₂ at 1.8 Å, Si at 2.7 Å (the cut goes through a plane of O₂, and leaves it partly filled, with O)", "on_the_relaxed_bare_face": "each element's outermost atom lies at a depth of 0.0 Å for O and 1.4 Å for Si", "hse06_gap_eV": 7.83, "r2scan_rvv10_gap_without_spin_orbit_coupling_eV": 6.53, "spin_orbit_coupling_included": false, "bare_ionisation_energy_eV": 11.59, "bare_electron_affinity_eV": 3.76}, "film": {"formula": "ZnGeAs2", "space_group": "I-42d", "lattice_lengths_A": [5.655, 5.655, 11.166], "face": "(100)", "cells_in_the_ending": 1, "outer_planes_before_relaxing": "As₂, Zn₂Ge₂ at 1.4 Å, As₄ at 2.8 Å (the cut goes through a plane of As₄, and leaves it partly filled, with As₂)", "on_the_relaxed_bare_face": "each element's outermost atom lies at a depth of 0.0 Å for As, 1.6 Å for Ge and 1.7 Å for Zn", "note": "The lattice lengths are the unstrained crystal's, and the bare levels the strained film's.", "hse06_gap_eV": 1.02, "r2scan_rvv10_gap_without_spin_orbit_coupling_eV": 0.65, "spin_orbit_coupling_included": true, "bare_ionisation_energy_eV": 4.96, "bare_electron_affinity_eV": 3.93}, "fit": "2 cells of ZnGeAs₂(100) on 5 of SiO₂(001), with [001] along [120], in 119.3 Å² and 278 atoms; the film is strained by −2.2% and −3.4% in the plane and +2.8% along its normal", "values": {"valence_offset_eV": 4.66, "conduction_offset_eV": -2.15, "work_of_separation_J_per_m2": 0.95, "shortest_distance_across_A": 1.91, "interface_dipole_eV": -1.97, "alignment": "straddling (type I), with the lower conduction edge in ZnGeAs₂ and the higher valence edge in ZnGeAs₂"}, "standard_errors": {}, "definitions": {"valence_offset_eV": "The film's valence edge less the substrate's.", "conduction_offset_eV": "The film's conduction edge less the substrate's.", "work_of_separation_J_per_m2": "The energy to part the interface into two relaxed slabs, with the film still strained.", "shortest_distance_across_A": "The shortest distance between an atom of the substrate and one of the film.", "interface_dipole_eV": "How far joining raises the film's levels against the substrate's, from where a common vacuum level puts them."}, "search": ["the learned potential PET-MAD, with D3's dispersion, relaxed 96 placings of 2 pairs of endings, and has a work of separation of 1.17 J/m² for this one", "SiO₂ ends, before relaxing and in one cell of its face, in O, Si at 0.9 Å, O₂ at 1.8 Å, Si at 2.7 Å (the cut goes through a plane of O₂, and leaves it partly filled, with O)", "ZnGeAs₂ ends, before relaxing and in one cell of its face, in As₂, Zn₂Ge₂ at 1.4 Å, As₄ at 2.8 Å (the cut goes through a plane of As₄, and leaves it partly filled, with As₂)"], "other_endings": ["in the same DFT with ZnGeAs₂ ending in ZnGe, As₄ at 1.4 Å, Zn₂Ge₂ at 2.8 Å (the cut goes through a plane of Zn₂Ge₂, and leaves it partly filled, with ZnGe), which ranks 0.36 J/m² behind: valence offset +4.30 eV, conduction offset −2.51 eV, dipole −2.82 eV and work of separation 0.68 J/m², with a bare ionisation energy of 4.47 eV for ZnGeAs₂ and Ge–O nearest across (its joined cell's furthest atom, of Ge, moved 1.92 Å; less sure, for states deep in a bare slab's gap, a rearranged joined cell and a rearranged bare slab)"], "bonding": "shortest distance across 1.91 Å (Zn–O, the film's atom first); contacts within 1.17 times their covalent radii and 0.7 Å of both atoms' shortest: Zn–O 2.5 per nm² at 1.91–2.08 Å, Ge–O 1.7 per nm² at 1.94 Å, As–Si 2.5 per nm² at 2.31–2.41 Å", "structure": {"cell_A": [[4.886, 9.771, 0.0], [-9.771, 4.886, 0.0], [0.0, 0.0, 56.0]], "symbols": "O Si O O Si O O Si O O Si O O Si O O Si O O Si O O Si O O Si O O Si O O Si O O Si O O Si O O Si O O Si O O Si O O Si O O Si O O Si O O Si O O Si O O Si O O Si O O Si O O Si O O Si O O Si O O Si O O Si O O Si O O Si O O Si O O Si O O Si O O Si O O Si O O Si O O Si O O Si O O Si O O Si O O Si O O Si O O Si O O Si O O Si O O Si O O Si O O Si O O Si O As As Zn Zn Ge Ge As As As As Zn Zn Ge Ge As As As As Zn Zn Ge Ge As As As As Zn Zn Ge Ge As As As As Zn Zn Ge Ge As As As As Zn Zn Ge Ge As As As As Zn Zn Ge Ge As As As As Zn Zn Ge Ge As As As As Zn Zn Ge Ge As As As As Zn Zn Ge Ge As As As As Zn Zn Ge Ge As As As As Zn Zn Ge Ge As As As As Zn Zn Ge Ge As As As As Zn Zn Ge Ge As As As As Zn Zn Ge Ge As As As As Zn Zn Ge Ge As As", "substrate_atoms": 150, "positions_from_the_learned_potential_A": [[-2.71, 8.05, 7.27], [-2.2, 9.16, 8.16], [-0.68, 9.41, 8.57], [-3.1, 5.3, 9.02], [-4.55, 5.08, 9.7], [-0.26, 6.45, 10.31], [-4.33, 8.88, 10.87], [-4.83, 7.49, 11.51], [-3.69, 6.84, 12.44], [-1.26, 7.82, 12.37], [-2.44, 7.33, 13.34], [-2.97, 8.55, 14.25], [-1.92, 6.11, 14.25], [-2.44, 9.77, 15.16], [-1.22, 9.24, 16.08], [-3.66, 5.41, 16.08], [-4.89, 4.89, 16.99], [-0.53, 6.11, 17.9], [-4.36, 8.55, 17.9], [-4.89, 7.33, 18.81], [-3.7, 6.69, 19.7], [-1.26, 7.79, 19.7], [-2.46, 7.22, 20.6], [-3.07, 8.47, 21.41], [-1.93, 6.06, 21.6], [-2.48, 9.57, 22.41], [-1.14, 9.0, 23.1], [-3.48, 5.07, 23.54], [-4.72, 5.71, 24.32], [-4.62, 7.32, 24.13], [-2.71, 12.93, 7.27], [-7.09, 4.27, 8.16], [-5.57, 4.53, 8.57], [-3.1, 10.19, 9.02], [-4.55, 9.97, 9.7], [-0.26, 11.33, 10.31], [-4.33, 13.77, 10.87], [-4.83, 12.38, 11.51], [-3.69, 11.72, 12.44], [-1.26, 12.7, 12.37], [-2.44, 12.21, 13.34], [-2.97, 13.44, 14.25], [-1.92, 10.99, 14.25], [-7.33, 4.89, 15.16], [-6.11, 4.36, 16.08], [-3.66, 10.3, 16.08], [-4.89, 9.77, 16.99], [-0.53, 10.99, 17.9], [-4.36, 13.44, 17.9], [-4.89, 12.21, 18.81], [-3.69, 11.86, 19.85], [-1.17, 12.67, 19.83], [-2.41, 12.24, 20.77], [-2.62, 13.48, 21.81], [-2.1, 10.96, 21.69], [-7.19, 5.1, 22.55], [-6.11, 5.07, 23.75], [-3.67, 9.77, 23.51], [-4.97, 8.88, 23.91], [-4.34, 14.21, 25.6], [-7.59, 8.05, 7.27], [-7.09, 9.16, 8.16], [-5.57, 9.41, 8.57], [-7.98, 5.3, 9.02], [-9.44, 5.08, 9.7], [-5.14, 6.45, 10.31], [0.55, 4.0, 10.87], [0.06, 2.61, 11.51], [-8.57, 6.84, 12.44], [-6.14, 7.82, 12.37], [-7.33, 7.33, 13.34], [-7.86, 8.55, 14.25], [-6.8, 6.11, 14.25], [2.44, 4.89, 15.16], [-6.11, 9.24, 16.08], [-8.55, 5.41, 16.08], [0.0, 0.0, 16.99], [-5.41, 6.11, 17.9], [0.53, 3.66, 17.9], [0.0, 2.44, 18.81], [-8.53, 6.71, 19.65], [-6.11, 7.91, 19.68], [-7.38, 7.4, 20.53], [1.68, 3.77, 21.25], [-6.8, 6.27, 21.54], [2.33, 4.81, 22.31], [-6.1, 8.93, 22.79], [-8.65, 5.54, 23.21], [0.06, 0.14, 24.24], [0.47, 3.31, 25.32], [2.18, 8.05, 7.27], [2.69, 9.16, 8.16], [4.2, 9.41, 8.57], [1.79, 5.3, 9.02], [0.33, 5.08, 9.7], [-5.14, 11.33, 10.31], [0.55, 8.88, 10.87], [0.06, 7.49, 11.51], [1.2, 6.84, 12.44], [3.63, 7.82, 12.37], [2.44, 7.33, 13.34], [1.92, 8.55, 14.25], [2.97, 6.11, 14.25], [2.44, 9.77, 15.16], [3.66, 9.24, 16.08], [1.22, 5.41, 16.08], [-0.0, 4.89, 16.99], [-5.41, 10.99, 17.9], [0.53, 8.55, 17.9], [0.0, 7.33, 18.81], [1.18, 6.95, 19.84], [3.65, 7.85, 19.75], [2.44, 7.43, 20.72], [2.11, 8.62, 21.78], [2.86, 6.17, 21.64], [2.31, 10.01, 22.56], [3.44, 9.88, 23.79], [1.32, 5.09, 23.52], [0.0, 4.52, 24.35], [0.83, 8.86, 25.09], [-2.71, 3.16, 7.27], [-2.2, 4.27, 8.16], [-0.68, 4.53, 8.57], [1.79, 10.19, 9.02], [0.33, 9.97, 9.7], [-0.26, 1.56, 10.31], [-4.33, 4.0, 10.87], [-4.83, 2.61, 11.51], [-3.69, 1.95, 12.44], [-1.26, 2.93, 12.37], [-2.44, 2.44, 13.34], [-2.97, 3.66, 14.25], [-1.92, 1.22, 14.25], [-2.44, 4.89, 15.16], [-1.22, 4.36, 16.08], [1.22, 10.3, 16.08], [-0.0, 9.77, 16.99], [-0.53, 1.22, 17.9], [-4.36, 3.66, 17.9], [-0.0, 12.21, 18.81], [-3.63, 1.88, 19.66], [-1.19, 3.0, 19.73], [-2.45, 2.47, 20.58], [-3.03, 3.69, 21.44], [-1.91, 1.31, 21.56], [-2.35, 4.75, 22.45], [-1.09, 4.05, 23.2], [0.95, 10.56, 23.23], [-0.13, 9.72, 24.17], [-4.56, 5.38, 25.9], [-7.57, 4.76, 48.73], [-0.3, 3.14, 48.61], [-6.19, 10.01, 46.85], [-2.79, 12.79, 47.05], [-8.78, 6.3, 47.18], [-5.49, 7.62, 47.13], [-7.06, 6.74, 45.55], [1.44, 5.41, 45.79], [-0.79, 0.53, 45.77], [-4.54, 11.55, 45.84], [-6.35, 4.8, 44.3], [-7.64, 8.59, 44.22], [-3.88, 9.74, 44.33], [-5.15, 13.37, 44.3], [2.79, 7.91, 42.85], [-8.19, 4.24, 42.83], [-5.77, 9.15, 42.83], [0.35, 3.03, 42.81], [-6.37, 10.98, 41.38], [2.17, 9.73, 41.38], [-8.82, 6.08, 41.38], [-5.15, 7.32, 41.38], [-6.98, 6.69, 39.95], [1.58, 5.46, 39.93], [-0.89, 0.6, 39.93], [-4.54, 11.58, 39.91], [-6.37, 4.87, 38.47], [-7.6, 8.51, 38.47], [0.96, 7.3, 38.48], [-5.15, 13.42, 38.48], [2.79, 7.91, 37.04], [-8.19, 4.24, 37.02], [-5.77, 9.15, 37.02], [0.35, 3.03, 37.0], [-6.37, 10.98, 35.56], [-2.71, 12.18, 35.57], [-8.82, 6.08, 35.57], [-5.15, 7.32, 35.57], [-6.98, 6.69, 34.13], [1.58, 5.46, 34.11], [-0.89, 0.6, 34.11], [-4.54, 11.58, 34.09], [-6.37, 4.87, 32.66], [-7.6, 8.51, 32.66], [-3.93, 9.74, 32.66], [-5.15, 13.42, 32.66], [2.81, 7.85, 31.23], [-8.2, 4.31, 31.25], [-5.79, 9.19, 31.19], [0.34, 3.0, 31.18], [-6.4, 10.93, 29.61], [-2.64, 12.24, 29.93], [-8.83, 6.07, 29.69], [-5.17, 7.42, 29.65], [-7.06, 6.77, 28.18], [1.46, 5.58, 28.24], [-0.96, 0.51, 28.3], [-4.35, 11.66, 28.41], [-5.84, 4.93, 27.24], [1.66, 3.68, 26.79], [-3.56, 9.99, 26.86], [-5.37, 13.24, 26.92], [3.07, 7.06, 25.28], [-5.82, 9.71, 25.89], [-2.68, 2.32, 48.73], [-5.19, 5.58, 48.61], [-1.3, 7.57, 46.85], [2.1, 10.35, 47.05], [-3.9, 3.86, 47.18], [-0.61, 5.18, 47.13], [-2.18, 4.3, 45.55], [-3.44, 7.85, 45.79], [-5.68, 2.97, 45.77], [0.35, 9.11, 45.84], [-1.47, 2.36, 44.3], [-2.76, 6.14, 44.22], [1.0, 7.29, 44.33], [-0.26, 10.93, 44.3], [-2.09, 10.36, 42.85], [-3.31, 1.8, 42.83], [-0.89, 6.71, 42.83], [-4.54, 5.47, 42.81], [-1.48, 8.54, 41.38], [-2.71, 12.18, 41.38], [-3.93, 3.63, 41.38], [-0.26, 4.87, 41.38], [-2.09, 4.25, 39.95], [-3.31, 7.9, 39.93], [-5.77, 3.04, 39.93], [0.35, 9.14, 39.91], [-1.48, 2.43, 38.47], [-2.71, 6.07, 38.47], [-3.93, 9.74, 38.48], [-0.26, 10.98, 38.48], [-2.09, 10.36, 37.04], [-3.31, 1.8, 37.02], [-0.89, 6.71, 37.02], [-4.54, 5.47, 37.0], [-1.48, 8.54, 35.56], [2.17, 9.73, 35.57], [-3.93, 3.63, 35.57], [-0.26, 4.87, 35.57], [-2.09, 4.25, 34.13], [-3.31, 7.9, 34.11], [-5.77, 3.04, 34.11], [0.35, 9.14, 34.09], [-1.48, 2.43, 32.66], [-2.71, 6.07, 32.66], [0.96, 7.3, 32.66], [-0.26, 10.98, 32.66], [-2.07, 10.3, 31.22], [-3.29, 1.75, 31.25], [-0.89, 6.68, 31.23], [-4.58, 5.61, 31.21], [-1.44, 8.47, 29.7], [2.11, 9.63, 29.78], [-3.9, 3.7, 29.95], [-0.19, 4.88, 29.76], [-2.15, 4.29, 28.44], [-3.27, 7.93, 28.19], [-5.66, 2.97, 28.53], [0.38, 9.04, 28.22], [-2.31, 2.21, 27.28], [-2.78, 5.96, 26.79], [0.78, 7.43, 26.38], [0.27, 11.14, 27.03], [-1.6, 11.16, 25.46], [-1.06, 6.42, 25.21]], "relaxed_positions_A": [[-2.71, 8.05, 7.27], [-2.2, 9.16, 8.16], [-0.68, 9.41, 8.57], [-3.1, 5.3, 9.02], [-4.55, 5.08, 9.7], [-0.26, 6.45, 10.31], [-4.33, 8.88, 10.87], [-4.83, 7.49, 11.51], [-3.69, 6.84, 12.44], [-1.26, 7.82, 12.37], [-2.44, 7.33, 13.34], [-2.97, 8.55, 14.25], [-1.92, 6.11, 14.25], [-2.44, 9.77, 15.16], [-1.22, 9.24, 16.08], [-3.66, 5.41, 16.08], [-4.89, 4.89, 16.99], [-0.53, 6.11, 17.9], [-4.36, 8.55, 17.9], [-4.89, 7.33, 18.81], [-3.69, 6.69, 19.69], [-1.27, 7.8, 19.68], [-2.46, 7.22, 20.59], [-3.07, 8.47, 21.4], [-1.92, 6.05, 21.57], [-2.49, 9.57, 22.42], [-1.14, 8.99, 23.1], [-3.49, 5.1, 23.51], [-4.71, 5.73, 24.32], [-4.62, 7.33, 24.13], [-2.71, 12.93, 7.27], [-7.09, 4.27, 8.16], [-5.57, 4.53, 8.57], [-3.1, 10.19, 9.02], [-4.55, 9.97, 9.7], [-0.26, 11.33, 10.31], [-4.33, 13.77, 10.87], [-4.83, 12.38, 11.51], [-3.69, 11.72, 12.44], [-1.26, 12.7, 12.37], [-2.44, 12.21, 13.34], [-2.97, 13.44, 14.25], [-1.92, 10.99, 14.25], [-7.33, 4.89, 15.16], [-6.11, 4.36, 16.08], [-3.66, 10.3, 16.08], [-4.89, 9.77, 16.99], [-0.53, 10.99, 17.9], [-4.36, 13.44, 17.9], [-4.89, 12.21, 18.81], [-3.68, 11.86, 19.84], [-1.18, 12.67, 19.81], [-2.41, 12.24, 20.77], [-2.62, 13.49, 21.8], [-2.1, 10.95, 21.68], [-7.2, 5.11, 22.55], [-6.1, 5.08, 23.73], [-3.69, 9.78, 23.49], [-4.98, 8.89, 23.93], [-4.33, 14.23, 25.61], [-7.59, 8.05, 7.27], [-7.09, 9.16, 8.16], [-5.57, 9.41, 8.57], [-7.98, 5.3, 9.02], [-9.44, 5.08, 9.7], [-5.14, 6.45, 10.31], [0.55, 4.0, 10.87], [0.06, 2.61, 11.51], [-8.57, 6.84, 12.44], [-6.14, 7.82, 12.37], [-7.33, 7.33, 13.34], [-7.86, 8.55, 14.25], [-6.8, 6.11, 14.25], [2.44, 4.89, 15.16], [-6.11, 9.24, 16.08], [-8.55, 5.41, 16.08], [0.0, 0.0, 16.99], [-5.41, 6.11, 17.9], [0.53, 3.66, 17.9], [0.0, 2.44, 18.81], [-8.52, 6.71, 19.63], [-6.12, 7.91, 19.67], [-7.38, 7.4, 20.53], [1.68, 3.78, 21.23], [-6.81, 6.27, 21.53], [2.32, 4.8, 22.32], [-6.11, 8.92, 22.78], [-8.65, 5.53, 23.21], [0.06, 0.19, 24.28], [0.43, 3.23, 25.28], [2.18, 8.05, 7.27], [2.69, 9.16, 8.16], [4.2, 9.41, 8.57], [1.79, 5.3, 9.02], [0.33, 5.08, 9.7], [-5.14, 11.33, 10.31], [0.55, 8.88, 10.87], [0.06, 7.49, 11.51], [1.2, 6.84, 12.44], [3.63, 7.82, 12.37], [2.44, 7.33, 13.34], [1.92, 8.55, 14.25], [2.97, 6.11, 14.25], [2.44, 9.77, 15.16], [3.66, 9.24, 16.08], [1.22, 5.41, 16.08], [0.0, 4.89, 16.99], [-5.41, 10.99, 17.9], [0.53, 8.55, 17.9], [0.0, 7.33, 18.81], [1.18, 6.96, 19.84], [3.65, 7.84, 19.74], [2.44, 7.43, 20.74], [2.13, 8.63, 21.78], [2.84, 6.16, 21.64], [2.31, 10.02, 22.58], [3.45, 9.91, 23.8], [1.3, 5.05, 23.52], [-0.02, 4.48, 24.34], [0.83, 8.82, 25.06], [-2.71, 3.16, 7.27], [-2.2, 4.27, 8.16], [-0.68, 4.53, 8.57], [1.79, 10.19, 9.02], [0.33, 9.97, 9.7], [-0.26, 1.56, 10.31], [-4.33, 4.0, 10.87], [-4.83, 2.61, 11.51], [-3.69, 1.95, 12.44], [-1.26, 2.93, 12.37], [-2.44, 2.44, 13.34], [-2.97, 3.66, 14.25], [-1.92, 1.22, 14.25], [-2.44, 4.89, 15.16], [-1.22, 4.36, 16.08], [1.22, 10.3, 16.08], [0.0, 9.77, 16.99], [-0.53, 1.22, 17.9], [-4.36, 3.66, 17.9], [0.0, 12.21, 18.81], [-3.62, 1.87, 19.65], [-1.2, 2.99, 19.72], [-2.45, 2.47, 20.58], [-3.05, 3.7, 21.41], [-1.92, 1.31, 21.56], [-2.35, 4.75, 22.43], [-1.1, 4.03, 23.17], [0.93, 10.56, 23.21], [-0.14, 9.72, 24.17], [-4.55, 5.36, 25.88], [-7.56, 4.75, 48.7], [-0.3, 3.13, 48.58], [-6.18, 10.0, 46.83], [-2.78, 12.78, 47.03], [-8.78, 6.29, 47.16], [-5.49, 7.62, 47.11], [-7.06, 6.73, 45.53], [1.45, 5.4, 45.77], [-0.79, 0.52, 45.75], [-4.53, 11.55, 45.81], [-6.35, 4.79, 44.28], [-7.64, 8.58, 44.2], [-3.88, 9.73, 44.31], [-5.15, 13.37, 44.28], [2.8, 7.91, 42.83], [-8.19, 4.23, 42.81], [-5.77, 9.14, 42.81], [0.35, 3.02, 42.79], [-6.36, 10.97, 41.35], [2.18, 9.72, 41.35], [-8.81, 6.07, 41.36], [-5.14, 7.31, 41.36], [-6.98, 6.69, 39.92], [1.58, 5.45, 39.9], [-0.88, 0.59, 39.9], [-4.54, 11.57, 39.88], [-6.36, 4.87, 38.44], [-7.59, 8.5, 38.45], [0.96, 7.29, 38.45], [-5.14, 13.41, 38.45], [2.8, 7.91, 37.01], [-8.19, 4.23, 36.99], [-5.77, 9.14, 37.0], [0.35, 3.02, 36.98], [-6.36, 10.97, 35.54], [-2.71, 12.17, 35.54], [-8.81, 6.07, 35.55], [-5.14, 7.31, 35.55], [-6.98, 6.69, 34.11], [1.58, 5.45, 34.09], [-0.88, 0.59, 34.09], [-4.54, 11.57, 34.07], [-6.36, 4.87, 32.63], [-7.59, 8.5, 32.63], [-3.93, 9.73, 32.64], [-5.14, 13.41, 32.64], [2.82, 7.85, 31.2], [-8.2, 4.31, 31.22], [-5.79, 9.19, 31.15], [0.35, 2.99, 31.14], [-6.37, 10.94, 29.57], [-2.6, 12.24, 29.94], [-8.84, 6.05, 29.67], [-5.17, 7.42, 29.63], [-7.08, 6.78, 28.16], [1.45, 5.58, 28.2], [-0.97, 0.5, 28.27], [-4.31, 11.66, 28.39], [-5.85, 4.95, 27.22], [1.61, 3.64, 26.77], [-3.53, 9.98, 26.87], [-5.35, 13.22, 26.92], [3.1, 7.05, 25.3], [-5.83, 9.69, 25.93], [-2.68, 2.31, 48.7], [-5.18, 5.57, 48.58], [-1.3, 7.56, 46.83], [2.1, 10.34, 47.03], [-3.89, 3.85, 47.16], [-0.6, 5.17, 47.11], [-2.17, 4.29, 45.53], [-3.44, 7.84, 45.77], [-5.68, 2.96, 45.75], [0.35, 9.1, 45.81], [-1.46, 2.35, 44.28], [-2.75, 6.14, 44.2], [1.01, 7.29, 44.31], [-0.26, 10.92, 44.28], [-2.09, 10.35, 42.83], [-3.3, 1.79, 42.81], [-0.88, 6.7, 42.81], [-4.54, 5.47, 42.79], [-1.48, 8.53, 41.35], [-2.71, 12.17, 41.35], [-3.93, 3.63, 41.36], [-0.26, 4.86, 41.36], [-2.09, 4.24, 39.92], [-3.3, 7.89, 39.9], [-5.77, 3.04, 39.9], [0.35, 9.13, 39.88], [-1.48, 2.42, 38.44], [-2.71, 6.06, 38.45], [-3.93, 9.73, 38.45], [-0.26, 10.97, 38.45], [-2.09, 10.35, 37.01], [-3.3, 1.79, 36.99], [-0.88, 6.7, 37.0], [-4.54, 5.47, 36.98], [-1.48, 8.53, 35.54], [2.18, 9.72, 35.54], [-3.93, 3.63, 35.55], [-0.26, 4.86, 35.55], [-2.09, 4.24, 34.11], [-3.3, 7.89, 34.09], [-5.77, 3.04, 34.09], [0.35, 9.13, 34.07], [-1.48, 2.42, 32.63], [-2.71, 6.06, 32.63], [0.96, 7.29, 32.64], [-0.26, 10.97, 32.64], [-2.07, 10.28, 31.21], [-3.29, 1.76, 31.22], [-0.88, 6.67, 31.2], [-4.58, 5.61, 31.18], [-1.44, 8.47, 29.68], [2.09, 9.63, 29.77], [-3.9, 3.7, 29.92], [-0.21, 4.86, 29.73], [-2.14, 4.27, 28.4], [-3.26, 7.9, 28.18], [-5.66, 2.99, 28.5], [0.37, 9.04, 28.18], [-2.29, 2.19, 27.2], [-2.76, 5.95, 26.77], [0.8, 7.41, 26.39], [0.28, 11.17, 27.02], [-1.59, 11.16, 25.45], [-1.04, 6.4, 25.19]], "largest_force_eV_per_A": 0.048}, "notes_on_the_results": {"known_limit": "Our DFT code often warns that a k-mesh, which is shifted off Γ, lacks the crystal's symmetry. For 107 bulk crystals with that warning, the HSE06 gaps were within 0.1 eV of VASP's. Its effect on the slabs is untested. ", "warnings": ["Alone, the slab of SiO₂ has states deep in its gap, as a face that isn't fully reconstructed does. Its bare levels, the dipole and the work may therefore be far from a real surface's, and so may the line-up where the crystals hardly bond.", "ZnGeAs₂'s bare levels, and so the dipole, are those of its partly filled plane, and may be far from a real surface's. So may the line-up, where the crystals hardly bond.", "The joined cell has rearranged, moving an atom of O in SiO₂ by 1.8 Å, and another search could end elsewhere.", "Alone, the slab of SiO₂ has rearranged, moving an atom of O by 2.5 Å. Its bare levels are that slab's, and the work is measured against it."]}, "run_times": ["structure search with the learned potential PET-MAD and D3 (278 atoms): 1,381 s on 16 vCPUs (AMD EPYC).", "r²SCAN+rVV10 potentials and edges of a bulk crystal in our DFT code, 2 runs (6 to 8 atoms): 6 to 7 s each on 16 vCPUs (AMD EPYC, Intel Xeon).", "HSE06 band edges of a bulk crystal in our DFT code, 2 runs (6 to 8 atoms): 8 to 28 s each on 16 vCPUs (AMD EPYC, Intel Xeon).", "r²SCAN+rVV10 relaxation of a slab in our DFT code, 5 runs (128 to 278 atoms): 185 to 1,326 s each on 16 vCPUs (Intel Xeon).", "r²SCAN+rVV10 single point of a slab in our DFT code, 5 runs (128 to 278 atoms): 41 to 613 s each on 16 vCPUs (AMD EPYC, Intel Xeon)."]}